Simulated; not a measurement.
{"formula": "BiMgO(AsO4)", "space_group": "P-1", "property": "lattice thermal conductivity", "of": {"temperature_K": 300}, "method": {"name": "the phonons' Boltzmann equation with three-phonon, four-phonon and isotope scattering, and wave-like tunnelling between branches, on forces from r²SCAN", "program": "The DFT code, phono3py 4.13 and FourPhonon 1.3, with our own scripts for the force constants", "known_error": "In our test of r²SCAN near 300 K on 44 crystals that are bonded in three dimensions, it lay typically 13% above single crystals' measured values and 50% above polycrystals', and one in ten was off by a factor of 2."}, "notes": ["The crystal is taken as perfectly ordered, and any mixing of its elements on one kind of site, as in a solid solution, would usually lower the conductivity, and greatly if their masses differ widely.", "The conductivity is a mean over directions, for the perfect lattice as it is at 0 K, whether or not that survives to this temperature.", "The force constants were fitted to the forces in 142 randomly displaced supercells, with Born charges found by perturbation theory with r²SCAN.", "The strongest bonds set the cubic forces' share, which says little of a loosely held atom.", "The carriers' medians are weighted by the heat that each mode carries, and that of the free path needn't be the product of the other two. These medians follow whichever modes still carry the heat, so more scattering can raise them.", "Branches are counted from the lowest at each wavevector.", "The phonons' mesh has 441 wavevectors, and a listed mode's share of the heat is that of all its equivalent wavevectors together. The modes nearest Γ also stand for the longer waves that the mesh misses, so their shares, and those of the lowest frequencies, depend on the mesh.", "Tunnelling between branches is in the conductivity, and is left out of the shares of the heat and of the medians.", "Wavevectors q are in the reciprocal axes of the conventional cell.", "The vibrations are calculated without spin–orbit coupling, which can shift them with such heavy atoms.", "The remaining notes are on the crystal's structure and ground state.", "With spin–orbit coupling a gap in r²SCAN is usually too narrow, so it needn't be nearer the real one than the gap without."], "structure": {"cell": {"a": 5.29, "b": 6.764, "c": 6.868, "alpha": 110.81, "beta": 107.95, "gamma": 95.86}, "sites": [["Bi", "2i", 0.0921, 0.2609, 0.0321], ["Mg", "2i", 0.331, 0.8656, 0.7295], ["As", "2i", 0.3425, 0.3161, 0.6127], ["O", "2i", 0.0814, 0.2751, 0.3742], ["O", "2i", 0.234, 0.1549, 0.7258], ["O", "2i", 0.2688, 0.9998, 0.0477], ["O", "2i", 0.3721, 0.7394, 0.4277], ["O", "2i", 0.4181, 0.5832, 0.7921]], "relaxed_in": "r²SCAN", "starting_structure": "a guess, made by putting other elements into another crystal's structure, and relaxing or resizing it with learned potentials"}, "values": {"conductivity_W_per_m_K": 4.4, "conductivity_by_axis_W_per_m_K": {"a": 4.6, "b": 4.2, "c": 4.5}, "principal_conductivities_W_per_m_K": [3.5, 4.5, 5.2], "isotopically_pure_conductivity_W_per_m_K": 4.4, "conductivity_in_100_nm_grains_W_per_m_K": 2.8, "conductivity_by_axis_within_one_100_nm_grain_W_per_m_K": {"a": 2.7, "b": 2.9, "c": 2.9}, "frequency_below_which_heat_is_carried_in_100_nm_grains_cm-1": {"50%": 54, "90%": 237}, "percent_of_heat_by_the_lowest_three_branches_in_100_nm_grains": 71, "lattice_thermal_diffusivity_mm2_per_s": 1.9, "isochoric_heat_capacity_MJ_per_m3_K": 2.34, "heat_carriers": {"median_free_path_nm": 52, "median_speed_km_per_s": 2.4, "median_lifetime_ps": 19, "percent_of_heat_capacity_that_carries_half_the_heat": 0.59}, "frequency_below_which_heat_is_carried_cm-1": {"50%": 41, "90%": 154}, "percent_of_heat_by_frequency_cm-1": {"0 to 50": 63, "50 to 100": 23, "100 to 150": 4, "150 to 200": 3, "200 to 250": 2, "250 to 300": 1, "over 300": 5}, "percent_of_heat_by_branch": {"1": 32, "2": 28, "3": 21, "4": 2, "5": 2, "6": 1, "7 to 48": 13}, "modes_that_carry_the_most_heat": [{"branch": 2, "at": "q = (1/9, 0, 0)", "equivalent_wavevectors": 2, "frequency_cm-1": 22, "speed_km_per_s": 2.9, "lifetime_ps": 120, "percent_of_heat": 3.9}, {"branch": 3, "at": "q = (0, 0, 1/7)", "equivalent_wavevectors": 2, "frequency_cm-1": 36, "speed_km_per_s": 4.2, "lifetime_ps": 42, "percent_of_heat": 2.9}, {"branch": 3, "at": "q = (1/9, 0, 0)", "equivalent_wavevectors": 2, "frequency_cm-1": 35, "speed_km_per_s": 4.5, "lifetime_ps": 31, "percent_of_heat": 2.4}, {"branch": 1, "at": "q = (1/9, 0, −1/7)", "equivalent_wavevectors": 2, "frequency_cm-1": 23, "speed_km_per_s": 2.6, "lifetime_ps": 87, "percent_of_heat": 2.4}, {"branch": 3, "at": "q = (0, 1/7, 0)", "equivalent_wavevectors": 2, "frequency_cm-1": 38, "speed_km_per_s": 4.6, "lifetime_ps": 29, "percent_of_heat": 2.4}, {"branch": 1, "at": "q = (1/9, 0, 0)", "equivalent_wavevectors": 2, "frequency_cm-1": 15, "speed_km_per_s": 2.1, "lifetime_ps": 130, "percent_of_heat": 2.2}, {"branch": 3, "at": "q = (1/9, 0, −1/7)", "equivalent_wavevectors": 2, "frequency_cm-1": 43, "speed_km_per_s": 4.6, "lifetime_ps": 24, "percent_of_heat": 2.0}, {"branch": 1, "at": "q = (0, 1/7, −1/7)", "equivalent_wavevectors": 2, "frequency_cm-1": 16, "speed_km_per_s": 1.8, "lifetime_ps": 150, "percent_of_heat": 1.9}], "heat_capacity_weighted_anharmonic_linewidth_percent_of_frequency": 2.1, "cubic_forces_at_classical_thermal_displacements_percent_of_harmonic": 15, "four_phonon_percent_of_heat_carrying_phonons_scattering": 5, "tunnelling_percent_of_conductivity": 6}, "ground_state": {"method": "r²SCAN", "program": "dft", "energy_above_hull_meV_per_atom": 0, "magnetic_order": "none"}, "notes_on_the_results": {"notes": ["The direction of the lowest principal value lies 47° from the normal to b and c.", "The conductivity would be 5% higher without four-phonon scattering, and unchanged in the relaxation-time approximation.", "Our own correction for the longest sound waves, which phono3py's mesh samples poorly, gives 17% of the conductivity.", "The grains' walls are taken to scatter every phonon. The conductivity in grains includes 0.27 W/(m K) of tunnelling, which was calculated again with the walls' scattering added to the modes' widths. The values by axis within one grain include tunnelling.", "Tunnelling isn't calculated again for the mean values without four-phonon scattering and with one isotope of each element, but is held at 0.27 W/(m K).", "By the fitted force constants, the lowest optical mode at Γ is 66 cm⁻¹, moving the atoms mostly along c, with 89% of its kinetic energy on Bi; and the lowest mode of the waves that double the cell, at q = (0, 1/2, 1/2), is 38 cm⁻¹, with 70% of its kinetic energy on Bi, 13% on O and 12% on As. Under 40 cm⁻¹ the fit can be off by tens of cm⁻¹, and can hide a weak instability. A mode can be low because its atoms are heavy, so these shares needn't show which atom is held most loosely.", "A separate calculation of its harmonic spectrum, by frozen waves, found no imaginary mode at its own wavevectors.", "The remaining notes are on the crystal's structure and ground state.", "Without spin–orbit coupling, a wide gap in r²SCAN of an oxide of Bi is typically within about 10% of the measured edge of absorption."]}, "run_times": {"this_property": ["Drawing of randomly displaced supercells: 3 s on 4 vCPUs (AMD EPYC).", "r²SCAN single point, 80 runs: from 8 s (48 atoms, 12 k-points) to 22 s (80 atoms, 9 k-points) on 16 vCPUs (AMD EPYC), summing to 17 min.", "r²SCAN single point, 66 runs: from 15 s (48 atoms, 4 k-points) to 26 s (48 atoms, 2×2×2 k-mesh) on 4 vCPUs (AMD EPYC), summing to 25 min.", "r²SCAN DFPT permittivity and Born charges with their ground state (16 atoms, 48 k-points, further k-points of its own for the field's response): 15 s on 16 vCPUs (AMD EPYC).", "phono3py and FourPhonon, phonon Boltzmann transport with three-phonon scattering and randomly sampled four-phonon processes, after a fit of force constants to given forces (16 atoms, 441 three-phonon q-points): 12 min on 16 vCPUs (AMD EPYC).", "Together these used 9.3 vCPU-hours."]}}